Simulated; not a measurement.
{"title": "Electromigration barriers: the divacancy in Al2Ti", "crystal": {"formula": "Al2Ti", "structure": "space group Cmmm", "space group": "Cmmm (65)", "r²SCAN conventional cell's edges in Å, and its angles": [3.914, 12.075, 3.991, 90.0, 90.0, 90.0]}, "method": "Plane-wave PAW DFT in our DFT code, in a periodic cell of 144 sites, at the perfect crystal's lattice at 0 K, with no spin–orbit coupling or zero-point energy. The learned potential PET-MAD proposed the starting structures, and gives none of the values. Structures and vibrations are r²SCAN's, without spin, with 0.25 eV of Gaussian smearing and k-points about 0.22 Å⁻¹ apart. Energies are single points on an interpolated mesh that is three times as fine, extrapolated from 0.15 eV of smearing to none, each with a search for lower electronic and magnetic states at 0.40 Å⁻¹. PBEsol and RPBE take those structures, scaled to their own volumes of the crystal. The smooth cutoff's middle is 360 eV in r²SCAN and 360 eV in the others. Each energy is corrected to zero pressure, by r²SCAN's stress and bulk modulus. In our usual cell, of 96 sites, the defect came too near its own image, so the whole search was repeated in this wider one. The runs below include every cell's, and our tests of size began from the usual cells. The chemical potentials, and the isolated defects of its binding energy, come from a bulk cell of 96 sites. The vibrations of form 2, form 3, form 5, form 4, the saddle of hop 6 and the saddle of hop 10 were run separately, in 94 minutes on an H100, and aren't among its listed runs.", "lab_check": "This method missed its lab check. The main method differed from the measured values of 12 energies of vacancies' formation and migration by 12% on average; 5 elements' activation energies of self-diffusion by 3% on average; 5 elements' diffusion coefficients at high temperatures by a factor of 6.9 on average (all too low); 7 tracers' activation energies in compounds by 27% on average (5 too high); and 4 tracers' diffusion coefficients in compounds by a factor of 110 on average (all too low). Those are in Al, Co, Cu, Mo, MoSi2, Ni2Si, Ni3Al, NiAl, TiAl and W, and we found no firm value for Ru, Rh or Ir. Only the compounds' tracers were outside our limits. Compounds were taken as exactly stoichiometric, though a slight excess of one element can move their energies by more than these misses.", "our_tests": "In r²SCAN, in five or six crystals of high symmetry, cells of over twice the size moved 24 single defects' formation energies by 2% on average (0.13 eV at most), and 10 vacancies' barriers by 2% (0.08 eV). One of those cells' 9 searches for an interstitial missed its lowest form, by 0.2 eV. Denser k-points moved such energies by under 1% on average, and prefactors by up to threefold. A second search, on another potential, repeated 20 of 20 defects' barriers, and VASP's single points differed on 13 by under 1% on average (0.04 eV at most). A search can still miss a lower form or route. ", "about": "As this defect travels it carries 1 Al atom the other way and 1 Ti atom the other way. A migration barrier is the highest saddle of the lowest route found on which the defect advances without end, over the lowest form that has the same atoms, which needn't lie on that route. How much it carries depends on its number too, so the activation energy adds its formation energy, with atoms taken from or given to the bulk. That is an effective energy at 300 °C, with the chemical potentials that the bulk's single defects set at the exact composition. Rates are from classical harmonic transition-state theory, with the forms in equilibrium with each other, and are poor for barriers under about 0.15 eV. All methods use r²SCAN's vibrations of all the free atoms, in which any mode under 1.0 THz counts as that, but for a saddle's unstable one. Diffusion is that of a walk on the listed hops. A hop with no prefactor of its own takes that of r²SCAN's limiting one, and a form with no vibrations of its own takes the entropy of r²SCAN's lowest. The walk's count of parallel paths can be threefold off. The temperatures stand for a working chip, an accelerated test and the hottest step in making its wiring, at zero pressure. The current's force isn't calculated here. Lengths are in Å, volumes in Å³, charges in e and moments in μB. Bader charges are rough, and are left out where the program found their basins unstable.", "search": {"about": "The potential tried hops of near atoms of either element into an empty site, and of two in a chain where one alone fell back. The defect had to stay within about 5 Å across, with at most three further misplaced atoms or empty sites. It sought no saddle over 7 eV. r²SCAN screened the likely hops by single points, and refined the lowest routes by climbing-image elastic bands.", "on the potential": {"forms": 534, "elastic bands": 839}, "in r²SCAN": {"single points": 52, "relaxations": 12, "elastic bands": 10}}, "effective formation energy of its lowest form, eV": {"r²SCAN": 3.08, "PBEsol": 3.04, "RPBE": 2.73, "spread": "0.35 eV, or 12% of their mean size"}, "binding energy of form 1 against its parts far apart (Al vacancy and Ti vacancy), in eV, positive if bound": {"r²SCAN": 0.14, "PBEsol": 0.14, "RPBE": 0.09}, "supercell": [[-7.8275, 0.0, 11.9742], [-7.8275, 0.0, -11.9742], [7.8275, -12.0748, 0.0]], "perfect crystal, in r²SCAN": {"Al": {"mean Bader charge": -0.43, "mean Bader volume": 17.3}, "Ti": {"mean Bader charge": 0.85, "mean Bader volume": 12.5}}, "forms, with energies over each method's lowest": [{"form": 1, "energy, eV": {"r²SCAN": 0.0, "PBEsol": 0.01, "RPBE": 0.02}, "in r²SCAN": {"parts": [{"part": "Al vacancy", "site's multiplicity and symmetry": "2, mmm", "neighbours": {"Al": "2 at 2.69, 2 at 2.71, 2 at 2.80, 2 at 2.83", "Ti": "1 at 2.77, 1 at 2.79, 1 at 2.83"}, "neighbours in the perfect cell": {"Ti": "4 at 2.75", "Al": "4 at 2.80, 4 at 2.86"}, "neighbours' mean Bader charges": {"Al": -0.38, "Ti": 0.84}}, {"part": "Ti vacancy", "neighbours": {"Al": "2 at 2.59, 1 at 2.67, 4 at 2.78, 2 at 2.85", "Ti": "2 at 3.00"}, "neighbours in the perfect cell": {"Al": "2 at 2.72, 2 at 2.75, 4 at 2.80, 2 at 2.87", "Ti": "2 at 2.99"}, "neighbours' mean Bader charges": {"Al": -0.36, "Ti": 0.85}}], "the parts' distances from each other": [2.75], "structure": {"elements, in order": "Al95Ti47", "positions": [[-9.8883, 0.0811, -3.944], [-9.8293, -2.0453, -2.0116], [-1.9863, -9.996, -2.0012], [-9.8366, 0.0215, -0.073], [-11.7414, -0.0006, 1.9598], [-9.7845, -2.0836, 1.9901], [-1.9527, -9.9878, 1.9937], [-9.7844, -0.0028, 3.9914], [-3.9137, -0.0029, -5.9899], [-9.7798, -2.0795, 5.9902], [-1.9558, -9.999, 5.9862], [-7.8308, -6.0403, -0.0022], [-9.7868, -6.0475, 2.0045], [-7.8309, -8.1222, 1.9974], [-7.8309, -3.9505, 1.9952], [-5.8705, -0.0026, -7.9826], [-7.8574, 0.009, -5.9705], [-5.875, -2.0796, -5.9842], [1.956, -9.9989, -5.9879], [-5.877, -0.0025, -3.9906], [-7.839, 0.0088, -2.0006], [-5.8756, -2.0807, -1.998], [1.9588, -9.9989, -1.9916], [-5.8742, -0.0069, -0.0002], [-7.8449, -0.0051, 1.9835], [-5.8783, -2.0825, 1.9911], [1.9534, -9.997, 1.9978], [-5.8663, 0.0039, 4.0012], [-7.7975, 0.0092, 6.0035], [-5.865, -2.0772, 5.9888], [1.9689, -10.0067, 6.0039], [-5.7659, 0.0822, 8.03], [-7.8158, 0.0088, 9.9735], [-5.8255, -2.0456, 9.9631], [-5.8412, -9.9958, -2.0008], [-3.9137, -6.048, -7.9666], [-5.8793, -6.0374, -5.9787], [-3.9138, -8.1342, -5.9693], [-3.9137, -3.951, -5.9865], [-3.9139, -6.0681, -3.9898], [-5.8811, -6.034, -2.0029], [-3.914, -8.1303, -2.0059], [-3.9137, -3.9507, -1.9972], [-3.9138, -6.0335, -0.0123], [-5.872, -6.0364, 1.9925], [-3.9138, -8.1054, 2.0109], [-3.9137, -3.952, 1.9894], [-3.9137, -6.0394, 3.9869], [-5.8711, -6.0418, 5.9835], [-3.9136, -8.1296, 5.9852], [-3.9137, -3.9626, 5.9664], [-3.9135, -6.0428, 7.9809], [1.9635, -6.0389, -1.995], [3.9138, -8.1297, -1.9944], [-11.7412, -3.934, -1.9964], [-9.7777, -0.0025, 7.9837], [-3.9137, -0.005, -1.994], [-1.9517, -2.0806, -1.9981], [-1.9586, -9.9991, 9.9827], [-1.9532, -0.0068, -0.0002], [-3.9137, -0.0103, 1.9991], [-1.9492, -2.0825, 1.9912], [-1.9532, -9.9969, -9.9765], [-9.7883, 0.0039, -7.973], [-3.9137, 0.0498, 6.0477], [-9.7898, -2.0772, -5.9852], [-1.9692, -10.0065, -5.9695], [-7.8305, -6.043, 3.9948], [-1.9483, -6.0373, -5.9787], [0.0019, -8.1344, -5.9798], [-7.8256, -3.9516, 5.9863], [0.0153, -6.0308, -3.9904], [-1.9464, -6.0341, -2.003], [-0.0023, -8.1368, -1.9959], [0.0207, -3.9398, -1.9991], [0.0033, -6.0405, -0.0023], [-1.9555, -6.0366, 1.9924], [0.0034, -8.1222, 1.9973], [0.0034, -3.9505, 1.995], [0.0029, -6.043, 3.9947], [-1.9562, -6.0418, 5.9834], [-0.0019, -8.1344, 5.9941], [-7.8295, -3.9517, -5.988], [-7.8429, -6.0309, -3.9904], [-9.7908, -6.0389, -1.995], [-7.8252, -8.1367, -1.9958], [-7.8483, -3.9398, -1.9992], [-13.6458, 0.0213, -0.0734], [-7.8095, -0.0051, -9.9909], [-5.8703, -2.0837, -9.9844], [-5.8748, -9.9878, 1.9936], [3.9137, -6.0458, 0.0053], [1.9592, -6.0475, 2.0045], [3.9137, -8.1281, 2.0024], [-11.7412, -3.965, 2.0101], [-9.7973, -4.1416, -4.0029], [-1.9372, -7.9302, -3.9932], [-9.7954, -4.1486, 0.0078], [-1.9657, -7.9302, -0.0116], [-9.7821, -4.1482, 3.994], [-1.9521, -7.9277, 3.9947], [-7.8291, -10.1836, 0.004], [-7.8572, -1.8805, -0.023], [-5.8728, -4.1481, -7.9803], [-5.8755, -7.9277, 3.9947], [-5.8705, -4.1504, -3.9884], [1.9594, -7.9325, -3.9894], [-5.8778, -4.1436, -0.0066], [1.9584, -7.9338, -0.0001], [-5.8734, -4.1483, 3.9844], [1.9614, -7.9463, 4.0163], [-5.8579, -4.1418, 7.9712], [-5.8905, -7.9301, -3.9932], [3.9141, -10.1893, 3.9854], [-11.7412, -1.8863, 3.9781], [-3.9138, -1.8924, -3.9908], [-3.9139, -10.1114, 0.0427], [-3.9137, -1.896, 0.0012], [-3.9136, -10.1902, 3.971], [-3.9138, -1.8977, 4.0003], [3.9138, -10.1907, -3.9912], [-11.7412, -1.9385, -4.0086], [-1.9571, -4.1505, -3.9883], [-1.9589, -7.9331, 7.9846], [-1.9497, -4.1437, -0.0068], [-9.7859, -7.9336, -0.0002], [-1.9541, -4.1484, 3.9843], [-1.9614, -7.9465, -7.9576], [0.0086, -10.1879, -7.9941], [-7.8194, -1.8821, 4.0001], [-0.0039, -10.1877, -3.979], [-7.8081, -1.8855, 7.9877], [0.0019, -10.1836, 0.0041], [0.0293, -1.8804, -0.0229], [-0.0087, -10.1879, 3.9798], [-7.8354, -1.882, -7.9742], [0.0042, -10.1874, 7.9951], [-7.8461, -1.8861, -3.9866], [1.968, -4.1485, 0.0079], [-5.8619, -7.9297, -0.0112], [3.9139, -10.1906, 0.0095], [-11.7408, -1.9309, -0.0066]]}}}, {"form": 2, "energy, eV": {"r²SCAN": 0.0, "PBEsol": 0.0, "RPBE": 0.0}, "in r²SCAN": {"parts": [{"part": "Al vacancy", "site's multiplicity and symmetry": "2, mmm"}, "Ti vacancy"], "the parts' distances from each other": [2.72], "its vibrations' entropy over form 1's, with thermal expansion, in k": 0.3, "its share of these defects at 300 °C": 0.43}}, {"form": 3, "energy, eV": {"r²SCAN": 0.09, "PBEsol": 0.1, "RPBE": 0.08}, "in r²SCAN": {"parts": [{"part": "Al vacancy", "site's multiplicity and symmetry": "2, mmm"}, "Ti vacancy"], "the parts' distances from each other": [5.0], "its vibrations' entropy over form 1's, with thermal expansion, in k": 0.0, "its share of these defects at 300 °C": 0.11}}, {"form": 4, "energy, eV": {"r²SCAN": 0.12, "PBEsol": 0.13, "RPBE": 0.11}, "in r²SCAN": {"parts": [{"part": "Al vacancy", "site's multiplicity and symmetry": "2, mmm"}, "Ti vacancy"], "the parts' distances from each other": [4.78], "its vibrations' entropy over form 1's, with thermal expansion, in k": 0.0, "its share of these defects at 300 °C": 0.06}}, {"form": 5, "energy, eV": {"r²SCAN": 0.13, "PBEsol": 0.14, "RPBE": 0.1}, "in r²SCAN": {"parts": [{"part": "Al vacancy", "site's multiplicity and symmetry": "2, mmm"}, "Ti vacancy"], "the parts' distances from each other": [4.83], "its vibrations' entropy over form 1's, with thermal expansion, in k": 0.4, "its share of these defects at 300 °C": 0.07}}, {"form": 6, "energy, eV": {"r²SCAN": 0.45, "PBEsol": 0.45, "RPBE": 0.41}, "in r²SCAN": {"parts": [{"part": "Al vacancy", "site's multiplicity and symmetry": "4, m2m"}, "Ti vacancy"], "the parts' distances from each other": [2.8]}}, {"form": 7, "energy, eV": {"r²SCAN": 0.45, "PBEsol": 0.45, "RPBE": 0.41}, "in r²SCAN": {"parts": [{"part": "Al vacancy", "site's multiplicity and symmetry": "4, m2m"}, "Ti vacancy"], "the parts' distances from each other": [2.87]}}, {"form": 8, "energy, eV": {"r²SCAN": 0.66, "PBEsol": 0.65, "RPBE": 0.62}, "in r²SCAN": {"parts": [{"part": "Al vacancy", "site's multiplicity and symmetry": "2, mmm"}, {"part": "Al vacancy", "site's multiplicity and symmetry": "2, mmm"}, "Al on Ti's site"], "the parts' distances from each other, from an antisite's lattice site": [3.91, 2.72, 2.72]}}, {"form": 9, "energy, eV": {"r²SCAN": 0.72, "PBEsol": 0.75, "RPBE": 0.67}, "in r²SCAN": {"parts": ["Ti vacancy", "Ti vacancy", {"part": "Ti on Al's site", "site's multiplicity and symmetry": "2, mmm", "moment": 0.7}], "the parts' distances from each other, from an antisite's lattice site": [5.44, 2.72, 2.72]}}, {"form": 10, "energy, eV": {"r²SCAN": 0.88, "PBEsol": 0.91, "RPBE": 0.83}, "in r²SCAN": {"parts": ["Ti vacancy", "Ti vacancy", {"part": "Ti on Al's site", "site's multiplicity and symmetry": "4, m2m", "moment": 0.94}], "the parts' distances from each other, from an antisite's lattice site": [2.99, 2.87, 2.8]}}, {"form": 11, "energy, eV": {"r²SCAN": 1.18, "PBEsol": 1.16, "RPBE": 1.06}, "in r²SCAN": {"parts": ["Ti vacancy", "Ti vacancy", {"part": "Ti on Al's site", "site's multiplicity and symmetry": "4, m2m", "moment": 0.79}], "the parts' distances from each other, from an antisite's lattice site": [5.59, 2.8, 2.8]}}, {"form": 12, "energy, eV": {"r²SCAN": 1.31, "PBEsol": 1.35, "RPBE": 1.23}, "in r²SCAN": {"parts": ["Ti vacancy", "Ti vacancy", {"part": "Ti on Al's site", "site's multiplicity and symmetry": "2, mmm", "moment": 0.98}], "the parts' distances from each other, from an antisite's lattice site": [5.5, 2.75, 2.75]}}], "hops, with energies likewise": [{"hop": 1, "from form": 1, "to form": 2, "moves": ["Al goes 2.58 Å along about ⟨10-1⟩, from Al's site to Al's site"], "saddle, eV": {"r²SCAN": 0.79, "PBEsol": 0.68, "RPBE": 0.67}}, {"hop": 2, "from form": 6, "to form": 7, "moves": ["Al goes 2.61 Å, from Al's site to Al's site"], "saddle, eV": {"r²SCAN": 1.13, "PBEsol": 0.95, "RPBE": 0.93}}, {"hop": 3, "from form": 6, "to form": 2, "moves": ["Al goes 2.73 Å, from Al's site to Al's site"], "saddle, eV": {"r²SCAN": 1.14, "PBEsol": 0.95, "RPBE": 0.93}}, {"hop": 4, "from form": 2, "to form": 8, "moves": ["Al goes 2.63 Å, from Al's site to Ti's site"], "saddle, eV": {"r²SCAN": 1.25, "PBEsol": 1.15, "RPBE": 1.07}}, {"hop": 5, "from form": 6, "to form": 1, "moves": ["Al goes 2.78 Å, from Al's site to Al's site"], "saddle, eV": {"r²SCAN": 1.24, "PBEsol": 1.11, "RPBE": 1.07}}, {"hop": 6, "from form": 10, "to form": 6, "moves": ["Ti goes 2.67 Å, from Al's site to Ti's site"], "saddle, eV": {"r²SCAN": 1.51, "PBEsol": 1.42, "RPBE": 1.33}, "r²SCAN Vineyard prefactor from form 1, THz": 26.0}, {"hop": 7, "from form": 7, "to form": 10, "moves": ["Ti goes 2.68 Å, from Ti's site to Al's site"], "saddle, eV": {"r²SCAN": 1.54, "PBEsol": 1.47, "RPBE": 1.36}, "r²SCAN Vineyard prefactor from form 1, THz": 31.0}, {"hop": 8, "from form": 2, "to form": 9, "moves": ["Ti goes 2.74 Å, from Ti's site to Al's site"], "saddle, eV": {"r²SCAN": 1.56, "PBEsol": 1.46, "RPBE": 1.37}, "r²SCAN Vineyard prefactor from form 1, THz": 13.0}, {"hop": 9, "from form": 6, "to form": 11, "moves": ["Ti goes 2.81 Å along about ⟨101⟩, from Ti's site to Al's site"], "saddle, eV": {"r²SCAN": 1.78, "PBEsol": 1.68, "RPBE": 1.59}, "r²SCAN Vineyard prefactor from form 1, THz": 16.0}, {"hop": 10, "from form": 1, "to form": 12, "moves": ["Ti goes 2.77 Å, from Ti's site to Al's site"], "saddle, eV": {"r²SCAN": 1.85, "PBEsol": 1.78, "RPBE": 1.68}, "r²SCAN Vineyard prefactor from form 1, THz": 16.0}], "directions": {"along a": {"the hops in one period of r²SCAN's route, each in some orientation and sense": [7, 6, 2, 7, 6, 2], "limiting hop": {"r²SCAN": 7, "PBEsol": 8, "RPBE": 7}, "migration barrier, eV": {"r²SCAN": 1.54, "PBEsol": 1.46, "RPBE": 1.36, "spread": "0.18 eV, or 12% of their mean size"}, "form 1 isn't on this route, whose barrier from its own lowest form is, in eV": {"r²SCAN": 1.09, "PBEsol": 1.02, "RPBE": 0.95}, "activation energy, with its formation, eV": {"r²SCAN": 4.62, "PBEsol": 4.51, "RPBE": 4.09, "spread": "0.53 eV, or 12% of their mean size"}, "r²SCAN migration volume": 0.0, "rates": {"r²SCAN unstable mode, i THz": 3.1, "r²SCAN Vineyard prefactor from form 1, in the fixed cell, THz": 31.0, "prefactor with thermal expansion, as used, THz": 31.0, "prefactor in a method with another limiting hop or lowest form, from r²SCAN's vibrations of those, with thermal expansion, as used, THz": {"PBEsol": 22.0, "RPBE": 23.0}, "log10 of the passages over one such saddle each way, per second, over the number of defects in the lowest form": {"100 °C": {"r²SCAN": -7.3, "PBEsol": -6.4, "RPBE": -5.0, "spread": 2.3}, "300 °C": {"r²SCAN": 0.0, "PBEsol": 0.5, "RPBE": 1.4, "spread": 1.4}, "400 °C": {"r²SCAN": 2.0, "PBEsol": 2.4, "RPBE": 3.2, "spread": 1.2}}}, "log10 of the defect's own diffusion coefficient at 300 °C, in cm²/s": {"r²SCAN": -15.6, "PBEsol": -14.9, "RPBE": -14.0}, "limiting saddle, in r²SCAN": {"moving atoms": [{"element": "Ti", "off the straight line": 0.31, "neighbours": {"Al": "1 at 2.57, 1 at 2.64, 1 at 2.76, 1 at 2.86, 1 at 3.08, 1 at 3.19", "Ti": "1 at 3.13"}, "Bader charge": 0.88, "Bader volume": 16.1, "moment": 0.88}], "structure": {"elements, in order": "Al95Ti47", "positions": [[-9.7423, 0.04, -4.0018], [-11.6893, -0.0131, -1.996], [-1.9598, -9.9733, -2.0032], [-9.7959, -0.0368, -0.0337], [-11.7386, -0.0031, 1.9849], [-9.7903, -2.0828, 1.9666], [-1.9564, -10.0031, 1.9876], [-9.7824, 0.0007, 3.9858], [-3.9058, 0.0075, -5.9898], [-9.7823, -2.0809, 5.9833], [-1.9513, -9.9883, 5.9849], [-7.8464, -6.0137, -0.0228], [-9.7817, -6.0399, 1.994], [-7.8172, -8.1136, 1.9962], [-7.8292, -3.9524, 1.9876], [-5.8603, 0.0052, -7.9866], [-7.7976, 0.0297, -5.9961], [-5.8553, -2.0868, -5.9923], [1.9733, -9.9755, -5.9921], [-5.8505, 0.0211, -3.9904], [-7.8673, -0.027, -2.023], [-5.9005, -2.0871, -2.016], [1.9571, -9.9988, -1.9924], [-5.8837, -0.0081, -0.0106], [-7.8297, -0.0031, 1.9846], [-5.8778, -2.0822, 1.9972], [1.948, -10.0014, 1.9962], [-5.8625, -0.0169, 4.0044], [-7.8134, -0.0179, 5.9964], [-5.843, -2.0832, 6.022], [1.9618, -10.0037, 5.9938], [-5.8143, -0.08, 7.9809], [-7.803, -0.0125, 9.9709], [-5.7892, -2.1019, 9.9362], [-5.8601, -10.0081, -2.0039], [-3.9144, -6.0431, -7.9816], [-5.8811, -6.0273, -5.9791], [-3.9157, -8.1236, -5.9883], [-3.9104, -3.9542, -5.9924], [-3.9209, -6.0342, -3.9881], [-5.9128, -6.0079, -2.0117], [-3.9221, -8.1082, -1.997], [-3.9228, -3.9503, -1.9915], [-3.928, -6.0261, -0.004], [-5.8748, -6.0246, 1.9973], [-3.9202, -8.1114, 1.9944], [-3.9226, -3.947, 1.9974], [-3.9058, -6.0179, 4.0147], [-5.849, -6.0114, 6.0132], [-3.8969, -8.1, 5.9972], [-3.8494, -3.9178, 6.0753], [-3.8489, -5.945, 7.9975], [1.934, -6.0508, -1.9882], [3.9204, -8.1109, -1.9919], [-11.8299, -4.1278, -1.8376], [-9.7781, 0.0043, 7.9874], [-3.9131, 0.0034, -1.9929], [-1.9592, -2.0809, -1.9872], [-1.9527, -9.9904, 9.9859], [-1.9511, -0.0045, 0.0023], [-3.9103, -0.0009, 2.0007], [-1.9503, -2.081, 1.9991], [-1.9487, -9.994, -9.9754], [-9.7814, -0.0019, -7.9596], [-3.9078, -0.0486, 6.0267], [-9.7751, -2.0675, -5.9589], [-1.9537, -9.9926, -5.9874], [-7.8184, -6.0253, 4.0016], [-1.956, -6.0329, -5.9887], [0.0042, -8.1068, -5.9893], [-7.8233, -3.9418, 5.9974], [0.0, -6.0285, -3.9896], [-1.9591, -6.0304, -1.9906], [-0.0059, -8.1173, -1.995], [0.0038, -3.9421, -1.9912], [-0.0154, -6.0522, 0.0097], [-1.9684, -6.0391, 2.0008], [-0.0045, -8.1347, 1.9982], [-0.0069, -3.9544, 2.0079], [-0.0106, -6.0332, 4.0074], [-1.9488, -5.9978, 6.0127], [-0.0067, -8.1126, 5.9951], [-7.8449, -3.9595, -5.9637], [-7.88, -5.9563, -3.9898], [-9.7825, -6.0076, -2.0181], [-7.8342, -8.1167, -2.0028], [-7.996, -3.8589, -2.0955], [-13.6822, -0.0096, -0.0151], [-7.8222, -0.0016, -9.9743], [-5.8722, -2.0811, -9.9745], [-5.868, -9.9829, 1.9923], [3.903, -6.0697, 0.0322], [1.9446, -6.0598, 2.0092], [3.9079, -8.1355, 2.0045], [-11.7495, -3.9585, 1.9973], [-1.9592, -7.9154, -3.9941], [-9.811, -4.1423, 0.0037], [-1.9672, -7.9271, 0.0054], [-9.7845, -4.1458, 3.9834], [-1.9581, -7.9395, 3.9852], [-7.8126, -10.1935, -0.01], [-7.8387, -1.9144, -0.0284], [-5.8621, -4.1486, -7.9938], [-5.8533, -7.9067, 4.0103], [-5.8593, -4.1375, -3.9944], [1.9595, -7.9238, -3.9912], [-5.8928, -4.1272, -0.0132], [1.9532, -7.9414, -0.0022], [-5.8613, -4.1178, 4.0235], [1.9428, -7.9281, 4.005], [-5.8642, -4.1336, 8.0007], [-5.8721, -7.936, -3.9897], [3.913, -10.1799, 3.9918], [-11.7337, -1.8895, 3.9848], [-3.9129, -10.1841, -4.0008], [-3.9131, -1.8839, -3.988], [-3.9121, -10.1765, -0.0003], [-3.9242, -1.888, 0.0033], [-3.9056, -10.1773, 3.9825], [-3.8996, -1.8979, 3.986], [3.9264, -10.1682, -3.9885], [-10.8107, -2.2746, -3.3019], [-1.9628, -4.1442, -3.9873], [-1.9554, -7.9132, 7.9879], [-1.9581, -4.1435, 0.0115], [-9.7766, -7.9447, 0.0101], [-1.9605, -4.1358, 3.987], [-1.9525, -7.9259, -7.9909], [0.0027, -10.1762, -7.9795], [-7.8384, -1.8955, 3.9752], [0.0218, -10.1557, -3.9938], [-7.8439, -1.8989, 7.9947], [-0.0152, -10.1973, -0.0194], [0.0138, -1.8903, -0.0011], [0.0103, -10.2003, 4.0039], [-7.8216, -1.9, -7.9503], [0.0034, -10.1807, 7.9832], [-7.8025, -1.8533, -4.0448], [1.9102, -4.1641, 0.0526], [-5.8892, -7.9113, -0.0183], [3.9138, -10.1916, 0.0108], [-11.7511, -1.926, -0.0188]]}}}, "along b": {"the hops in one period of r²SCAN's route, each in some orientation and sense": [8, 8, 3, 6, 7, 2, 3], "limiting hop": {"r²SCAN": 8, "PBEsol": 7, "RPBE": 8}, "migration barrier, eV": {"r²SCAN": 1.56, "PBEsol": 1.47, "RPBE": 1.37, "spread": "0.19 eV, or 13% of their mean size"}, "activation energy, with its formation, eV": {"r²SCAN": 4.63, "PBEsol": 4.51, "RPBE": 4.1, "spread": "0.54 eV, or 12% of their mean size"}, "r²SCAN migration volume": 2.9, "rates": {"r²SCAN unstable mode, i THz": 3.2, "r²SCAN Vineyard prefactor from form 1, in the fixed cell, THz": 13.0, "prefactor with thermal expansion, as used, THz": 29.0, "prefactor in a method with another limiting hop or lowest form, from r²SCAN's vibrations of those, with thermal expansion, as used, THz": {"PBEsol": 23.0, "RPBE": 22.0}, "log10 of the passages over one such saddle each way, per second, over the number of defects in the lowest form": {"100 °C": {"r²SCAN": -7.5, "PBEsol": -6.5, "RPBE": -5.2, "spread": 2.3}, "300 °C": {"r²SCAN": -0.2, "PBEsol": 0.4, "RPBE": 1.3, "spread": 1.5}, "400 °C": {"r²SCAN": 1.8, "PBEsol": 2.4, "RPBE": 3.1, "spread": 1.3}}}, "log10 of the defect's own diffusion coefficient at 300 °C, in cm²/s": {"r²SCAN": -15.8, "PBEsol": -15.0, "RPBE": -14.1}, "limiting saddle, in r²SCAN": {"moving atoms": [{"element": "Ti", "off the straight line": 0.08, "neighbours": {"Al": "2 at 2.59, 2 at 2.61, 1 at 3.09", "Ti": "1 at 2.95, 1 at 3.01"}, "Bader charge": 0.78, "Bader volume": 14.9}], "structure": {"elements, in order": "Al95Ti47", "positions": [[-11.6051, 0.0096, -2.111], [-9.8672, -2.1177, -1.8666], [-1.9382, -10.0575, -2.0836], [-9.7876, 0.0111, 0.0161], [-11.7348, 0.0106, 1.9942], [-9.7807, -2.0856, 2.0143], [-1.958, -9.9882, 2.0058], [-9.7804, 0.0022, 4.0039], [-3.9418, -0.0151, -5.9853], [-9.7812, -2.0799, 5.9857], [-1.9667, -9.9926, 5.9949], [-7.8282, -6.0394, -0.0229], [-9.787, -6.0479, 2.0051], [-7.8233, -8.1157, 1.9721], [-7.8319, -3.9575, 1.9959], [-5.8653, 0.0028, -8.0019], [-7.8114, 0.0731, -6.0943], [-5.8854, -2.0691, -5.9959], [1.9602, -9.9925, -6.011], [-5.9864, -0.1338, -3.9913], [-7.8115, 0.073, -1.8884], [-5.8854, -2.0691, -1.9868], [1.9602, -9.9925, -1.9717], [-5.8653, 0.0028, 0.0191], [-7.82, 0.0052, 2.0222], [-5.877, -2.0828, 1.9895], [1.9737, -9.9849, 2.0249], [-5.8432, 0.0163, 4.0342], [-7.813, 0.0108, 6.002], [-5.8511, -2.068, 5.9819], [1.9926, -10.0118, 6.0278], [-5.7886, 0.0515, 7.9828], [-7.813, 0.0108, 9.9636], [-5.8511, -2.068, 9.9837], [-5.8348, -10.0118, -2.0363], [-3.9145, -6.0415, -7.9512], [-5.8775, -6.0248, -5.9629], [-3.8929, -8.1369, -5.9493], [-3.913, -3.943, -5.9811], [-3.9027, -6.0659, -3.9914], [-5.8775, -6.0248, -2.0198], [-3.8929, -8.1369, -2.0334], [-3.913, -3.943, -2.0016], [-3.9145, -6.0415, -0.0315], [-5.872, -6.0427, 1.9672], [-3.9097, -8.1236, 1.9799], [-3.9211, -3.9647, 1.971], [-3.9218, -6.0436, 3.9775], [-5.8777, -6.0428, 5.9797], [-3.9184, -8.1203, 5.9887], [-3.9439, -3.9776, 5.9557], [-3.9282, -6.0375, 7.9828], [1.9497, -6.0428, -1.9883], [3.9091, -8.1203, -1.9973], [-11.7713, -3.9776, -1.9643], [-9.7918, -0.001, 7.9828], [-3.9418, -0.0152, -1.9975], [-1.9537, -2.08, -1.9942], [-1.9667, -9.9925, 9.9707], [-1.953, 0.0022, -0.0125], [-3.9074, 0.0107, 1.9973], [-1.9532, -2.0856, 1.9771], [-1.958, -9.9882, -9.9885], [-9.7876, 0.0111, -7.9987], [-3.7776, 0.0096, 6.1025], [-9.8672, -2.1178, -6.1162], [-1.9381, -10.0575, -5.899], [-7.8283, -6.0487, 3.9871], [-1.9441, -6.0387, -5.9784], [0.0058, -8.1424, -5.9903], [-7.8195, -3.9504, 5.9848], [0.0186, -6.029, -3.9914], [-1.9441, -6.0387, -2.0043], [0.0058, -8.1424, -1.9925], [0.0079, -3.9505, -1.9933], [-0.0008, -6.0487, 0.0043], [-1.9595, -6.0479, 1.9864], [0.0041, -8.1157, 2.0193], [-0.0044, -3.9575, 1.9956], [-0.0007, -6.0394, 4.0144], [-1.9712, -6.0266, 5.991], [-0.0049, -8.127, 6.0017], [-7.8589, -3.9134, -5.9748], [-7.8579, -5.9712, -3.9914], [-9.7987, -6.0267, -1.9995], [-7.8324, -8.1269, -2.0103], [-7.8589, -3.9135, -2.008], [-13.6707, 0.0163, -0.0428], [-7.82, 0.0052, -10.0049], [-5.877, -2.0828, -9.9722], [-5.8537, -9.9849, 1.9665], [3.9057, -6.0436, 0.0139], [1.9555, -6.0427, 2.0242], [3.9177, -8.1236, 2.0116], [-11.7485, -3.9647, 2.0205], [-9.8317, -4.0897, -3.9914], [-1.9089, -7.9289, -3.9913], [-9.7937, -4.1559, 0.0139], [-1.9571, -7.9493, -0.0253], [-9.7772, -4.1526, 3.9991], [-1.9628, -7.9254, 4.0003], [-7.8268, -10.1767, -0.0072], [-7.842, -1.88, 0.0331], [-5.8894, -4.1302, -7.9482], [-5.8664, -7.9249, 3.9723], [-5.8762, -4.108, -3.9913], [1.9468, -7.9379, -3.9914], [-5.8894, -4.1302, -0.0345], [1.961, -7.9249, 0.0191], [-5.8812, -4.1593, 3.9708], [1.9719, -7.9453, 4.0409], [-5.8656, -4.1368, 7.9828], [-5.8999, -7.9111, -3.9914], [3.9475, -10.1936, 4.019], [-11.7314, -1.8918, 3.9761], [-3.9068, -1.8926, -3.9914], [-3.8799, -10.1936, -0.0275], [-3.904, -1.8918, 0.0154], [-3.9164, -10.1851, 3.9925], [-3.9398, -1.9076, 3.9373], [3.876, -10.2067, -3.9914], [-11.7319, -1.9526, -3.9913], [-1.9541, -4.1479, -3.9914], [-1.9616, -7.9115, 7.9828], [-1.9498, -4.1526, -0.0076], [-9.7903, -7.9254, -0.0088], [-1.9662, -4.1559, 3.9775], [-1.9571, -7.9493, -7.9574], [0.0181, -10.1528, -8.0434], [-7.8059, -1.8798, 4.0069], [0.0599, -10.2032, -3.9913], [-7.8204, -1.8912, 7.9828], [0.0181, -10.1528, 0.0606], [0.0215, -1.8798, -0.0156], [0.0007, -10.1767, 3.9987], [-7.842, -1.88, -8.0158], [-0.007, -10.1845, 7.9828], [-8.9847, -0.8831, -3.9914], [1.9463, -4.1593, 0.0206], [-5.8555, -7.9453, -0.0494], [3.911, -10.1851, -0.0011], [-11.7672, -1.9076, 0.0541]]}}}, "along c": {"the hops in one period of r²SCAN's route, each in some orientation and sense": [9, 9, 3, 1, 5], "limiting hop": {"r²SCAN": 9, "PBEsol": 9, "RPBE": 9}, "migration barrier, eV": {"r²SCAN": 1.78, "PBEsol": 1.68, "RPBE": 1.59, "spread": "0.19 eV, or 12% of their mean size"}, "activation energy, with its formation, eV": {"r²SCAN": 4.86, "PBEsol": 4.72, "RPBE": 4.31, "spread": "0.55 eV, or 12% of their mean size"}, "r²SCAN migration volume": 2.5, "rates": {"r²SCAN unstable mode, i THz": 2.5, "r²SCAN Vineyard prefactor from form 1, in the fixed cell, THz": 16.0, "prefactor with thermal expansion, as used, THz": 33.0, "prefactor in a method with another limiting hop or lowest form, from r²SCAN's vibrations of those, with thermal expansion, as used, THz": {"PBEsol": 24.0, "RPBE": 24.0}, "log10 of the passages over one such saddle each way, per second, over the number of defects in the lowest form": {"100 °C": {"r²SCAN": -10.5, "PBEsol": -9.3, "RPBE": -8.0, "spread": 2.5}, "300 °C": {"r²SCAN": -2.1, "PBEsol": -1.4, "RPBE": -0.6, "spread": 1.5}, "400 °C": {"r²SCAN": 0.2, "PBEsol": 0.8, "RPBE": 1.5, "spread": 1.3}}}, "log10 of the defect's own diffusion coefficient at 300 °C, in cm²/s": {"r²SCAN": -17.7, "PBEsol": -16.7, "RPBE": -16.0}, "limiting saddle, in r²SCAN": {"moving atoms": [{"element": "Ti", "off the straight line": 0.1, "neighbours": {"Ti": "1 at 2.58, 1 at 3.05", "Al": "2 at 2.59, 1 at 2.61, 1 at 2.99, 1 at 3.08"}, "Bader charge": 0.7, "Bader volume": 15.3, "moment": 0.52}], "structure": {"elements, in order": "Al95Ti47", "positions": [[-9.6938, 0.1388, -4.0275], [-11.7385, 0.0778, -1.9308], [-1.9465, -9.9796, -1.9866], [-9.7506, -0.1684, -0.0717], [-11.7261, -0.0078, 1.9806], [-9.7819, -2.0696, 1.9543], [-1.9398, -10.0158, 1.9878], [-9.7776, -0.004, 3.9793], [-3.9093, 0.0115, -5.992], [-9.7872, -2.0791, 5.9814], [-1.9557, -9.9964, 5.9875], [-7.8403, -5.9783, -0.0101], [-9.7966, -6.0231, 1.9788], [-7.8279, -8.1054, 1.993], [-7.8353, -3.9313, 1.9687], [-5.8646, 0.0104, -7.9924], [-7.8027, 0.0352, -5.9989], [-5.8585, -2.077, -5.991], [1.9733, -9.9802, -6.0091], [-5.8672, 0.0096, -3.9827], [-7.8915, -0.0865, -2.0058], [-5.8974, -2.0622, -2.0049], [1.9422, -10.0215, -1.9803], [-5.9411, -0.0997, -0.0114], [-7.8384, -0.0467, 1.9657], [-5.887, -2.0662, 1.9863], [1.9353, -10.0178, 1.9867], [-5.8709, -0.0156, 3.9923], [-7.8136, -0.008, 5.9969], [-5.8496, -2.0671, 6.009], [1.9719, -10.0056, 5.9954], [-5.8027, -0.0748, 7.9888], [-7.7988, -0.0084, 9.9718], [-5.7882, -2.0904, 9.932], [-5.8615, -9.9901, -1.9875], [-3.9158, -6.0316, -7.9915], [-5.8708, -6.0359, -5.9818], [-3.9152, -8.1199, -5.994], [-3.9169, -3.9512, -5.9869], [-3.9172, -6.0267, -3.9839], [-5.8821, -6.0178, -1.9864], [-3.9101, -8.1017, -1.9844], [-3.9168, -3.9364, -1.9911], [-3.9075, -6.0224, 0.0016], [-5.866, -6.0089, 1.9902], [-3.9065, -8.105, 2.0025], [-3.9101, -3.9354, 1.9952], [-3.9152, -6.021, 3.9985], [-5.8776, -6.0273, 5.9877], [-3.9116, -8.1279, 5.9793], [-3.8998, -3.934, 6.0302], [-3.9284, -6.0757, 7.983], [1.9351, -6.0598, -1.9959], [3.9052, -8.1376, -1.9847], [-11.7743, -4.1129, -1.9307], [-9.7777, 0.0051, 7.9874], [-3.9209, -0.0117, -1.9872], [-1.9507, -2.0758, -1.9967], [-1.9561, -10.0022, 9.9855], [-1.9525, -0.0019, -0.0014], [-3.9224, -0.0078, 1.9903], [-1.9461, -2.0777, 2.0084], [-1.9578, -9.9914, -9.9796], [-9.7864, 0.0071, -7.9612], [-3.9017, -0.0437, 6.0337], [-9.8217, -2.0752, -5.9087], [-1.9566, -9.9726, -6.0023], [-7.8256, -6.0098, 3.9779], [-1.9564, -6.0227, -5.9974], [-0.0015, -8.0968, -6.009], [-7.8239, -3.9402, 5.9943], [-0.0058, -6.032, -3.9948], [-1.9549, -6.0272, -1.9926], [-0.0041, -8.1216, -1.9902], [0.0121, -3.9404, -2.0044], [-0.0077, -6.0462, 0.0061], [-1.9619, -6.0265, 2.0056], [-0.0038, -8.1397, 2.0015], [-0.0079, -3.952, 2.0079], [-0.0009, -6.0377, 4.001], [-1.9485, -6.0625, 5.9878], [0.0079, -8.1297, 5.9924], [-7.8138, -3.9548, -5.9917], [-7.8079, -6.0581, -3.9704], [-9.778, -6.0717, -1.983], [-7.8236, -8.126, -1.9894], [-7.9302, -3.8314, -2.0166], [-13.6987, 0.0128, 0.0107], [-7.832, 0.005, -9.9722], [-5.8817, -2.0801, -9.9667], [-5.8746, -9.9788, 1.9958], [3.8925, -6.0672, 0.0125], [1.9474, -6.0498, 2.0003], [3.9017, -8.1326, 1.9946], [-11.7537, -3.952, 1.9862], [-9.77, -4.243, -4.0045], [-1.9576, -7.9116, -3.9971], [-9.8404, -4.1209, -0.0243], [-1.9575, -7.9278, 0.0087], [-9.7845, -4.1254, 3.9642], [-1.9512, -7.9299, 3.995], [-7.8236, -10.1835, -0.0048], [-5.8703, -4.1475, -7.9866], [-5.8694, -7.9128, 3.9818], [-5.8847, -4.1368, -3.9685], [1.9464, -7.9369, -4.0015], [-5.8753, -4.1174, -0.0166], [1.9436, -7.9516, 0.0063], [-5.8622, -4.103, 4.0038], [1.9533, -7.9301, 3.9917], [-5.8521, -4.1452, 7.989], [-5.8579, -7.9398, -3.9829], [3.9009, -10.1842, 3.9777], [-11.7468, -1.8892, 3.9933], [-3.9074, -10.1749, -3.987], [-3.906, -1.8837, -4.0034], [-3.9109, -10.149, 0.0315], [-3.8983, -1.8912, 0.0057], [-3.8965, -10.1858, 3.9649], [-3.8961, -1.8836, 3.989], [3.9074, -10.1896, -3.9779], [-10.7036, -2.0402, -3.0515], [-1.96, -4.1415, -3.9898], [-1.9567, -7.9476, 7.987], [-1.9463, -4.1393, -0.0009], [-9.7747, -7.931, 0.0066], [-1.9634, -4.1334, 4.032], [-1.9617, -7.9154, -7.9999], [-0.0038, -10.1704, -7.9844], [-7.8399, -1.8917, 3.9969], [0.0469, -10.1169, -4.0109], [-7.8371, -1.8927, 7.9801], [-0.0267, -10.2391, -0.0224], [0.0169, -1.8873, -0.0016], [0.0133, -10.1893, 4.0142], [-7.8272, -1.884, -7.9539], [0.0071, -10.1827, 7.9829], [-7.8267, -1.8722, -4.0491], [1.9288, -4.1617, 0.0189], [-5.8764, -7.905, 0.0073], [3.907, -10.1956, 0.0068], [-11.8035, -1.9193, -0.0018]]}}}}, "in a cell of 96 sites, which isn't used": {"effective formation energy, eV": {"r²SCAN": 3.09, "PBEsol": 3.05, "RPBE": 2.73}, "migration barrier, eV": {"along a": {"r²SCAN": 1.53, "PBEsol": 1.44, "RPBE": 1.35}, "along b": {"r²SCAN": 1.54, "PBEsol": 1.47, "RPBE": 1.36}, "along c": {"r²SCAN": 1.78, "PBEsol": 1.66, "RPBE": 1.58}}}, "for reference, copper's vacancy, calculated alike": {"migration barrier, eV": {"r²SCAN": 0.81, "PBEsol": 0.82, "RPBE": 0.69}, "activation energy, with its formation, eV": {"r²SCAN": 1.96, "PBEsol": 2.07, "RPBE": 1.68}}, "doubts": ["Some of these results are doubtful; see the notes after them."], "notes_on_the_results": {"doubts": ["The potential's search left paths untried or unsettled that might be lower along b and along c.", "The search found other magnetic states, lower by up to 0.09 eV in r²SCAN. Their energies are used, but their structures weren't relaxed again. r²SCAN tends to overstate metals' magnetism."]}, "run_times": ["r²SCAN relaxation of the crystal, and its stresses in each functional, in our DFT code (6 atoms): 134 s on 16 vCPUs (AMD EPYC).", "r²SCAN relaxation in our DFT code (96 atoms): 17 s on 16 vCPUs (AMD EPYC).", "r²SCAN single point, with a search for lower electronic states, in our DFT code (96 atoms): 395 s on 16 vCPUs (Intel Xeon).", "PBEsol single point, with a search for lower electronic states, in our DFT code (96 atoms): 144 s on 16 vCPUs (AMD EPYC).", "RPBE single point, with a search for lower electronic states, in our DFT code (96 atoms): 124 s on 16 vCPUs (AMD EPYC).", "r²SCAN vibrations in our DFT code, 12 runs (94 to 144 atoms): 11 to 871 s each on one H200.", "search for forms and paths on a learned potential, 2 runs (94 to 142 atoms): 6,459 to 7,952 s each on 16 vCPUs (AMD EPYC).", "r²SCAN single points on proposed structures in our DFT code, 18 runs (94 to 142 atoms): 10 to 21 s each on one H200.", "r²SCAN relaxation in our DFT code, 25 runs (94 to 144 atoms): 7 to 13 s each on one H200.", "r²SCAN climbing-image elastic band in our DFT code, 20 runs (94 to 142 atoms): 14 to 28 s each on one H200.", "r²SCAN single point, with a search for lower electronic states, in our DFT code, 45 runs (94 to 144 atoms): 15 to 38 s each on one H200.", "PBEsol single point, with a search for lower electronic states, in our DFT code, 45 runs (94 to 144 atoms): 11 to 26 s each on one H200.", "RPBE single point, with a search for lower electronic states, in our DFT code, 45 runs (94 to 144 atoms): 11 to 24 s each on one H200."]}